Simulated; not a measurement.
{"material": "Pnma Sb₂S₃(100) on F-43m ZnS(110)", "family": "junctions of semiconductors and insulators", "design": {"substrate": "ZnS", "film": "Sb2S3", "fit": 1}, "method": "One abrupt interface between two stoichiometric slabs in vacuum, at 0 K, with the film strained to the substrate. Indices are on the axes of each space group's standard setting. Each crystal was relaxed beforehand in r²SCAN+rVV10 in VASP. The learned potential PET-MAD ranked its faces and endings, and with D3 chose the arrangement, and but for magnetic metals and some other magnets set the film's thinning and inner displacements and each slab's far face, which DFT holds as they are. r²SCAN+rVV10 in our DFT code (PAW, 480 eV, dipole correction) relaxed up to 6 Å on each side of the interface, and the same atoms of each slab alone, for up to three pairs of endings. The values are those of the pair with the highest work of separation less the cost of its two cuts, which is the potential's less what the bare slabs gain in DFT. Band edges are those of the unstrained bulk crystals in HSE06, plus any spin–orbit shift from r²SCAN in VASP, lined up by the atoms' potentials in each slab's middle, and followed to the interface along any field there.", "check_against_measurements": {"summary": "The valence offsets were compared with published measurements on 103 pairs, whatever face was measured, and the conduction offsets on 40, many of them derived from measured gaps. They were 0.91 and 0.93 eV off (root mean square). Half of the valence offsets were within 0.38 eV, but 19 missed by over 1 eV, and the worst by 3.9 eV. Sorted afterwards, those with a face that is said to be made neutral by a partly filled plane, or with a warning of a field, did no better than predicting no change, and those with a gap of over 6 eV were about 1.2 eV off. The work and the dipole are unchecked. About a fifth of the library was added after this comparison: most of its magnets, ordered alloys and semimetals, every crystal of over 24 atoms, and those with Pr, Nd or a noble gas.", "properties": {"valence offset": {"bar": "missed, with a mean error in a change of 0.92 eV, against a bar of 0.35 and 1.76 for predicting no change", "least_change_taken_as_resolved": "0.95 eV"}, "conduction offset": {"bar": "missed, with a mean error in a change of 0.70 eV, against a bar of 0.35 and 1.42 for predicting no change", "least_change_taken_as_resolved": "0.95 eV"}}}, "known_limit": "Our DFT code often warns that a k-mesh, which is shifted off Γ, lacks the crystal's symmetry. For 107 bulk crystals with that warning, the HSE06 gaps were within 0.1 eV of VASP's. Its effect on the slabs is untested.", "warnings": ["Nothing tests how far the two crystals would react in time, or whether this interface could be grown. Other faces, endings or oxygen contents can give very different values."], "substrate": {"formula": "ZnS", "space_group": "F-43m", "lattice_lengths_A": [5.37, 5.37, 5.37], "face": "(110)", "cells_in_the_ending": 1, "outer_planes_before_relaxing": "ZnS, ZnS at 1.9 Å", "on_the_relaxed_bare_face": "each element's outermost atom lies at a depth of 0.0 Å for S and 0.6 Å for Zn", "hse06_gap_eV": 3.4, "r2scan_rvv10_gap_without_spin_orbit_coupling_eV": 2.7, "spin_orbit_coupling_included": true, "bare_ionisation_energy_eV": 6.79, "bare_electron_affinity_eV": 3.39}, "film": {"formula": "Sb2S3", "space_group": "Pnma", "lattice_lengths_A": [11.443, 3.839, 11.22], "face": "(100)", "cells_in_the_ending": 1, "outer_planes_before_relaxing": "S, SbS at 0.8 Å, SbS at 1.9 Å, SbS at 2.8 Å", "on_the_relaxed_bare_face": "each element's outermost atom lies at a depth of 0.0 Å for S and 0.8 Å for Sb", "note": "The lattice lengths are the unstrained crystal's, and the bare levels the strained film's.", "hse06_gap_eV": 1.78, "r2scan_rvv10_gap_without_spin_orbit_coupling_eV": 1.47, "spin_orbit_coupling_included": true, "bare_ionisation_energy_eV": 5.77, "bare_electron_affinity_eV": 3.98}, "fit": "1 cell of Sb₂S₃(100) on 2 of ZnS(110), with [010] along [1-10], in 40.8 Å² and 80 atoms; the film is strained by −1.1% and −4.3% in the plane and +2.5% along its normal", "values": {"valence_offset_eV": 0.26, "conduction_offset_eV": -1.36, "work_of_separation_J_per_m2": 0.3, "shortest_distance_across_A": 2.52, "interface_dipole_eV": -0.77, "alignment": "straddling (type I), with the lower conduction edge in Sb₂S₃ and the higher valence edge in Sb₂S₃"}, "standard_errors": {}, "definitions": {"valence_offset_eV": "The film's valence edge less the substrate's.", "conduction_offset_eV": "The film's conduction edge less the substrate's.", "work_of_separation_J_per_m2": "The energy to part the interface into two relaxed slabs, with the film still strained.", "shortest_distance_across_A": "The shortest distance between an atom of the substrate and one of the film.", "interface_dipole_eV": "How far joining raises the film's levels against the substrate's, from where a common vacuum level puts them."}, "search": ["the learned potential PET-MAD, with D3's dispersion, relaxed 32 placings, and has a work of separation of 0.34 J/m² for this one", "ZnS ends, before relaxing and in one cell of its face, in ZnS, ZnS at 1.9 Å", "Sb₂S₃ ends, before relaxing and in one cell of its face, in S, SbS at 0.8 Å, SbS at 1.9 Å, SbS at 2.8 Å"], "other_endings": [], "bonding": "shortest distance across 2.52 Å (S–Zn, the film's atom first); contacts within 1.17 times their covalent radii and 0.7 Å of both atoms' shortest: S–Zn 2.5 per nm² at 2.52 Å", "structure": {"cell_A": [[3.798, 0.0, 0.0], [0.0, 10.741, 0.0], [0.0, 0.0, 56.0]], "symbols": "Zn S Zn S Zn S Zn S Zn S Zn S Zn S Zn S Zn S Zn S Zn S Zn S Zn S Zn S Zn S Zn S Zn S Zn S Zn S Zn S S Sb S S Sb Sb S S Sb S S Sb S S Sb Sb S S Sb S S Sb S S Sb Sb S S Sb S S Sb S S Sb Sb S S Sb S", "substrate_atoms": 40, "positions_from_the_learned_potential_A": [[1.9, 3.07, 7.46], [3.8, 4.12, 6.89], [0.0, 10.74, 8.83], [1.9, 1.34, 8.94], [1.9, 2.7, 10.84], [0.0, 4.05, 10.79], [3.8, 5.37, 12.71], [1.9, 1.34, 12.71], [1.9, 2.69, 14.61], [3.8, 4.03, 14.61], [0.0, 0.0, 16.51], [1.9, 1.34, 16.51], [1.9, 2.69, 18.41], [0.0, 4.03, 18.41], [0.0, 10.73, 20.32], [1.9, 1.34, 20.3], [1.9, 2.66, 22.23], [3.8, 4.01, 22.15], [3.8, 0.13, 24.03], [1.9, 1.43, 24.16], [1.9, 8.44, 7.46], [3.8, 9.49, 6.89], [0.0, 5.37, 8.83], [1.9, 6.71, 8.94], [1.9, 8.07, 10.84], [0.0, 9.42, 10.79], [3.8, 10.74, 12.71], [1.9, 6.71, 12.71], [1.9, 8.06, 14.61], [3.8, 9.4, 14.61], [0.0, 5.37, 16.51], [1.9, 6.71, 16.51], [1.9, 8.06, 18.41], [0.0, 9.4, 18.41], [3.8, 5.39, 20.28], [1.9, 6.73, 20.31], [1.9, 8.07, 22.26], [3.79, 9.41, 22.23], [3.79, 5.73, 23.62], [1.9, 6.77, 24.17], [1.9, 4.43, 49.11], [3.79, 6.04, 48.35], [3.8, 1.57, 48.3], [1.89, 7.85, 47.09], [1.9, 2.71, 47.1], [3.79, 9.9, 46.27], [3.8, 5.08, 46.09], [1.89, 0.52, 45.2], [1.89, 6.76, 44.87], [3.79, 8.52, 44.17], [1.89, 3.16, 43.16], [3.79, 1.44, 42.5], [3.79, 5.83, 42.21], [1.89, 10.44, 41.28], [1.89, 4.6, 41.05], [3.79, 8.29, 40.44], [3.79, 2.44, 40.22], [1.89, 7.04, 39.29], [1.89, 0.7, 39.0], [3.8, 9.73, 38.34], [1.9, 4.36, 37.28], [3.8, 6.07, 36.63], [0.0, 1.68, 36.35], [1.9, 7.82, 35.4], [1.9, 2.91, 35.17], [3.79, 9.97, 34.57], [3.79, 5.08, 34.35], [1.89, 0.48, 33.42], [1.89, 6.81, 33.13], [3.79, 8.52, 32.47], [1.9, 3.06, 31.42], [0.0, 1.25, 30.66], [3.79, 5.82, 30.48], [1.9, 10.45, 29.42], [1.89, 4.36, 29.33], [3.79, 7.84, 28.89], [3.8, 2.52, 28.5], [1.89, 6.97, 27.51], [1.9, 0.66, 27.08], [3.8, 9.83, 26.31]], "relaxed_positions_A": [[1.9, 3.07, 7.46], [3.8, 4.12, 6.89], [0.0, 10.74, 8.83], [1.9, 1.34, 8.94], [1.9, 2.7, 10.84], [0.0, 4.05, 10.79], [3.8, 5.37, 12.71], [1.9, 1.34, 12.71], [1.9, 2.69, 14.61], [3.8, 4.03, 14.61], [0.0, 0.0, 16.51], [1.9, 1.34, 16.51], [1.9, 2.69, 18.41], [0.0, 4.03, 18.41], [-0.0, 10.73, 20.31], [1.9, 1.34, 20.31], [1.9, 2.67, 22.23], [3.8, 4.01, 22.16], [3.8, 0.13, 24.01], [1.9, 1.42, 24.16], [1.9, 8.44, 7.46], [3.8, 9.49, 6.89], [0.0, 5.37, 8.83], [1.9, 6.71, 8.94], [1.9, 8.07, 10.84], [0.0, 9.42, 10.79], [3.8, 10.74, 12.71], [1.9, 6.71, 12.71], [1.9, 8.06, 14.61], [3.8, 9.4, 14.61], [0.0, 5.37, 16.51], [1.9, 6.71, 16.51], [1.9, 8.06, 18.41], [0.0, 9.4, 18.41], [3.8, 5.39, 20.27], [1.9, 6.73, 20.32], [1.9, 8.06, 22.26], [3.8, 9.4, 22.23], [3.8, 5.73, 23.63], [1.9, 6.78, 24.18], [1.9, 4.44, 49.13], [3.8, 6.05, 48.37], [3.8, 1.59, 48.32], [1.9, 7.86, 47.11], [1.9, 2.73, 47.12], [3.79, 9.92, 46.29], [3.8, 5.1, 46.11], [1.89, 0.54, 45.22], [1.9, 6.77, 44.89], [3.8, 8.53, 44.19], [1.9, 3.17, 43.18], [3.79, 1.46, 42.52], [3.79, 5.85, 42.23], [1.9, 10.45, 41.3], [1.89, 4.61, 41.07], [3.79, 8.3, 40.46], [3.79, 2.45, 40.24], [1.9, 7.05, 39.31], [1.9, 0.71, 39.02], [3.8, 9.75, 38.36], [1.9, 4.37, 37.3], [3.8, 6.09, 36.65], [0.0, 1.7, 36.37], [1.9, 7.83, 35.42], [1.9, 2.92, 35.19], [3.79, 9.98, 34.59], [3.79, 5.09, 34.37], [1.89, 0.49, 33.44], [1.9, 6.82, 33.15], [3.79, 8.54, 32.49], [1.9, 3.07, 31.45], [-0.0, 1.26, 30.68], [3.8, 5.85, 30.51], [1.9, 10.44, 29.45], [1.9, 4.38, 29.36], [3.79, 7.85, 28.87], [3.8, 2.52, 28.54], [1.9, 6.95, 27.5], [1.9, 0.63, 27.09], [3.8, 9.82, 26.3]], "largest_force_eV_per_A": 0.047}, "run_times": ["structure search with the learned potential PET-MAD and D3 (80 atoms): 126 s on 16 vCPUs (AMD EPYC).", "r²SCAN+rVV10 potentials and edges of a bulk crystal in our DFT code, 2 runs (2 to 20 atoms): 4 to 6 s each on 16 vCPUs (AMD EPYC).", "HSE06 band edges of a bulk crystal in our DFT code, 2 runs (2 to 20 atoms): 9 to 18 s each on 16 vCPUs (AMD EPYC, Intel Xeon).", "r²SCAN+rVV10 relaxation of a slab in our DFT code, 3 runs (40 to 80 atoms): 33 to 72 s each on 16 vCPUs (AMD EPYC).", "r²SCAN+rVV10 single point of a slab in our DFT code, 3 runs (40 to 80 atoms): 26 to 60 s each on 16 vCPUs (AMD EPYC, Intel Xeon)."]}